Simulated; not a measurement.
{"title": "Diffusion of He through NbAl₃, as an interstitial", "series": ["He in intermetallic compounds, between the sites", "Light impurities in NbAl₃, between the sites"], "method": "Plane-wave PAW DFT in VASP 6.6.1, in a neutral periodic cell of the ideal crystal, of fixed size, with no spin–orbit coupling. The supercells have no spin, though PBEsol tested the guest's main structures for a moment. The learned potentials PET-MAD-S 1.6 and PET-OMAD-S 1.0 proposed structures and shaped the optimiser's steps, and give none of the values. r²SCAN relaxed them with quicker settings: a coarse 2×2×2 k-mesh, a smearing of 0.2 eV, a cutoff of 400 eV, and softer PAW datasets, some with fewer semicore shells. Those also gave the guest's force constants, by central differences with the host held still. Its final energies are single points at 500 eV, with the recommended or harder datasets, on a 5×5×4 mesh in the coarse mesh's density (Harris's energy), extrapolated from a smearing of 0.1 eV to none. For those each structure was given any symmetry that it had within 0.1 Å, and stretched to those datasets' lattice, which was relaxed at 800 eV. r²SCAN+rVV10, PBEsol and RPBE gave single points at those structures on the coarse mesh, stretched to each one's own lattice (for r²SCAN+rVV10 only to first order, by the pressure), and take r²SCAN's correction for the mesh and its force constants. Each relaxed its own gases and elements.", "search": "Between them the potentials found 17 forms and tried 63 paths. r²SCAN's runs on those that could matter numbered 20 for single points, 4 for relaxations and 12 for searches for saddles. Each new saddle that converged was followed down to its ends. Twenty random cases were searched again, harder and from another seed but with the same potentials. They gave no path that was over 0.02 eV (1%) lower. The guest may push out a host atom that stays near, but the crystal has no other defect. In a real film, grain boundaries are often much faster than the lattice.", "definitions": "A migration barrier is the highest saddle of the lowest path found on which the guest can travel without end in those directions, over its lowest form. Directions are on the conventional cell's three axes. The diffusivity is a lone interstitial's, from harmonic transition-state theory for each hop found, summed over the crystal's network of them. It counts only the guest's own vibrations, and leaves out the host's, tunnelling, recrossing, expansion, melting and changes of phase. The theory fails where a barrier is under a few kT, and an error of 0.1 eV is 0.75 decades at 400 °C. The activation energy and D₀ are those of the tangent to ln D against 1/kT. The permeability is the interstitials' steady flux times a film's thickness, with 1 bar of each named gas on one side and no guest on the other. It assumes a dilute solution, surfaces in equilibrium with the gases, and that no compound of the guest forms, so under a reactive gas it's only a coefficient, to be scaled down to the guest's real activity. A relaxation volume is the defect's swelling of the crystal at a fixed shape: the rise in the cell's pressure times its volume, over the bulk modulus for an even scaling of the perfect crystal. A free crystal's can differ much where the crystal is anisotropic or its atoms shift under pressure, and a small one even in sign. The strain energy is roughly what the even swelling would release, and hasn't been taken off.", "known_errors": "We found no sound measurement for this sort of guest and host, so these values are unchecked. In tests, a still finer mesh moved barriers by up to 0.04 eV (3%) in eight cases, harder datasets at 600 eV by up to 0.01 eV (1%) in six, and a self-consistent density by as much in five. The fine mesh's own correction can be 0.2 eV (about 10%), so the path that the coarse one chose may not be quite the lowest. The cell's size wasn't tested. Relaxation volumes come from the coarse mesh, and were up to 12% off for five interstitials, and probably about 20% for copper's vacancy, though one doubtful test gave 50%. A hop that seemed to lie well under the highest had only one single point, which can miss its top.", "doubts": ["Some of these results are doubtful; see the notes after them."], "host": {"name": "NbAl₃", "structure": "TiAl₃ type", "space_group": "I4/mmm (139)", "r²SCAN lattice constants, Å": [3.831, 3.831, 8.57], "r²SCAN bulk modulus, under a uniform stretch with no relaxation, GPa": 137, "supercell": "108 sites, about 12 Å or more from their images", "formation energy, eV per atom": {"r²SCAN": -0.48, "r²SCAN+rVV10": -0.48, "PBEsol": -0.42, "RPBE": -0.42}, "r²SCAN mean Bader charges, e": {"Nb": -0.7, "Al": 0.23}}, "traps": "In r²SCAN, the Al vacancy binds this guest by 2.41 eV. In r²SCAN, the Nb vacancy binds this guest by 2.89 eV. With vacancies in equilibrium, r²SCAN has at most about 10^-1 of the guests as interstitials at 400 °C. So a measured diffusivity would be that much lower, unless the guest moves faster with vacancies, which wasn't calculated. Such traps lower the effective diffusivity, but not the steady permeation by interstitials.", "values": {"migration barrier within the (0 0 1) plane, eV": {"static": {"r²SCAN": 0.88, "r²SCAN+rVV10": 0.89, "PBEsol": 0.93, "RPBE": 0.92}, "with zero-point energies": {"r²SCAN": 0.83, "r²SCAN+rVV10": 0.84, "PBEsol": 0.87, "RPBE": 0.86}}, "migration barrier in all three dimensions, eV": {"static": {"r²SCAN": 1.32, "r²SCAN+rVV10": 1.33, "PBEsol": 1.2, "RPBE": 1.23}, "with zero-point energies": {"r²SCAN": 1.31, "r²SCAN+rVV10": 1.32, "PBEsol": 1.19, "RPBE": 1.22}}, "agreement": "r²SCAN, r²SCAN+rVV10, PBEsol and RPBE put the lowest static barrier from 0.88 to 0.93 eV, a spread of 6% of r²SCAN's value.", "diffusivity in the fastest direction": {"direction, in r²SCAN at 400 °C": "within the (0 0 1) plane", "log₁₀ D, with D in m²/s": {"100 °C": {"r²SCAN": -17.1, "r²SCAN+rVV10": -17.3, "PBEsol": -17.7, "RPBE": -17.6}, "400 °C": {"r²SCAN": -12.0, "r²SCAN+rVV10": -12.1, "PBEsol": -12.3, "RPBE": -12.3}, "800 °C": {"r²SCAN": -9.7, "r²SCAN+rVV10": -9.7, "PBEsol": -9.8, "RPBE": -9.8}}, "activation energy at 400 °C, eV": {"r²SCAN": 0.85, "r²SCAN+rVV10": 0.86, "PBEsol": 0.9, "RPBE": 0.88}, "log₁₀ D₀ at 400 °C, with D₀ in m²/s": {"r²SCAN": -5.7, "r²SCAN+rVV10": -5.7, "PBEsol": -5.6, "RPBE": -5.7}}, "diffusivity in the slowest direction": {"direction, in r²SCAN at 400 °C": "along [0 0 1]", "log₁₀ D, with D in m²/s": {"100 °C": {"r²SCAN": -23.3, "r²SCAN+rVV10": -23.5, "PBEsol": -21.7, "RPBE": -22.1}, "400 °C": {"r²SCAN": -15.3, "r²SCAN+rVV10": -15.4, "PBEsol": -14.4, "RPBE": -14.6}, "800 °C": {"r²SCAN": -11.6, "r²SCAN+rVV10": -11.7, "PBEsol": -11.0, "RPBE": -11.2}}, "activation energy at 400 °C, eV": {"r²SCAN": 1.33, "r²SCAN+rVV10": 1.34, "PBEsol": 1.2, "RPBE": 1.24}, "log₁₀ D₀ at 400 °C, with D₀ in m²/s": {"r²SCAN": -5.4, "r²SCAN+rVV10": -5.4, "PBEsol": -5.4, "RPBE": -5.4}}, "log₁₀ of the permeability in the fastest direction, in atoms m⁻¹ s⁻¹": {"under He": {"100 °C": {"r²SCAN": -48.4, "r²SCAN+rVV10": -48.2, "PBEsol": -44.9, "RPBE": -47.8}, "400 °C": {"r²SCAN": -19.5, "r²SCAN+rVV10": -19.4, "PBEsol": -17.5, "RPBE": -19.2}, "800 °C": {"r²SCAN": -6.1, "r²SCAN+rVV10": -6.0, "PBEsol": -4.8, "RPBE": -5.9}}}}, "the lowest form, in r²SCAN": {"form": "The guest lies 1.29 Å from the nearest site, which is one of Al.", "guest's nearest atoms' distances, Å": {"Al": [1.75, 2.18, 2.18, 2.18, 2.18]}, "guest's Bader charge, e": -0.27, "guest's Bader volume, Å³": 4.5, "quanta of the guest's vibrations, meV": [69, 69, 82], "relaxation volume, Å³": 7.9, "strain energy of the fixed cell, eV": 0.02, "atoms around the guest (x y z from it, Å)": "Al 0.00 0.00 -1.75; Al 0.00 1.99 0.89; Al 0.00 -1.99 0.89; Al -1.99 0.00 0.89; Al 1.99 0.00 0.89; Nb 0.00 0.00 3.00; Nb 1.92 1.92 -1.30; Nb 1.92 -1.92 -1.30; Nb -1.92 1.92 -1.30; Nb -1.92 -1.92 -1.30"}, "the highest saddle for travel within the (0 0 1) plane, in r²SCAN": {"on a hop in which": "the guest moves 2.31 Å", "form": "The guest lies 1.56 Å from the nearest site, which is one of Al.", "guest's nearest atoms' distances, Å": {"Al": [1.91, 1.91, 2.25], "Nb": [1.99]}, "guest's Bader charge, e": -0.23, "guest's Bader volume, Å³": 4.7, "quanta of the guest's vibrations across the path, meV": [56, 63], "relaxation volume, Å³": 9.2, "strain energy of the fixed cell, eV": 0.02, "atoms around the guest (x y z from it, Å)": "Al 1.10 1.26 -0.93; Al -1.26 -1.10 -0.93; Nb 0.96 -0.96 1.46; Al -1.04 1.04 1.71; Al 0.92 -2.84 -0.76; Al 2.84 -0.92 -0.76; Al -0.99 2.88 -0.75; Al -2.88 0.99 -0.75; Al 0.92 -0.92 -2.86; Nb -0.98 0.98 -2.90; Al -0.99 -2.84 1.35; Al 2.84 0.99 1.35; Nb 0.94 2.90 1.37; Nb -2.90 -0.94 1.37"}, "the highest saddle for travel in all three dimensions, in r²SCAN": {"on a hop in which": "the guest moves 2.37 Å", "form": "The guest lies 1.48 Å from the nearest site, which is one of Nb.", "guest's nearest atoms' distances, Å": {"Nb": [1.72], "Al": [1.99, 2.03]}, "guest's Bader charge, e": -0.24, "guest's Bader volume, Å³": 4.2, "quanta of the guest's vibrations across the path, meV": [61, 137], "relaxation volume, Å³": 11.2, "strain energy of the fixed cell, eV": 0.03, "atoms around the guest (x y z from it, Å)": "Nb 1.59 -0.32 -0.56; Al -0.67 1.72 -0.75; Al -0.73 -0.39 1.85; Al -0.59 -2.23 -0.52; Nb -2.60 -0.33 -0.51; Al 1.38 1.59 1.64; Al -0.57 -0.33 -2.64; Al 1.36 -2.22 1.62; Al -2.48 1.59 1.60; Al 1.39 1.59 -2.67"}, "path": {"about": "These hops can be repeated without end, with any steps between forms that differ by under 0.35 Å, which are taken to have no barrier and aren't listed. Energies here are r²SCAN's with the quicker settings, which can be 0.1 eV or more off, over form A, which is the lowest. A form with no energy wasn't fully relaxed in DFT, and its shape may be a learned potential's.", "forms": {"A": {"energy, eV": 0.0, "form": "The guest lies 1.29 Å from the nearest site, which is one of Al.", "guest's nearest atoms' distances, Å": {"Al": [1.75, 2.18, 2.18, 2.18, 2.18]}}, "B": {"energy, eV": 0.84, "form": "The guest lies 1.69 Å from the nearest site, which is one of Al.", "guest's nearest atoms' distances, Å": {"Nb": [1.86], "Al": [2.03, 2.03, 2.41, 2.41]}}, "C": {"energy, eV": 0.84, "form": "The guest lies 1.77 Å from the nearest site, which is one of Nb.", "guest's nearest atoms' distances, Å": {"Nb": [1.85], "Al": [2.19, 2.19, 2.19, 2.19]}}}, "hops": [{"from": "A", "to": "B", "in which": "the guest moves 2.31 Å", "top, eV": 0.88}, {"from": "B", "to": "C", "top, eV": null, "note": "No saddle was shown to join these forms. The path is a learned potential's or a straight one, which DFT checked only by single points."}, {"from": "C", "to": "B", "top, eV": null, "note": "No saddle was shown to join these forms. The path is a learned potential's or a straight one, which DFT checked only by single points."}, {"from": "B", "to": "A", "in which": "the guest moves 2.31 Å", "top, eV": 0.88}]}, "notes_on_the_results": {"doubts": ["The barrier of a further direction rests on a hop that DFT checked only by single points, as no descent from a saddle confirmed it. No path was found without that hop.", "The barrier rests on a hop that DFT checked only by single points, as no descent from a saddle confirmed it. Without that hop the quicker settings give 1.41 eV, in place of 0.88."]}, "run_times": ["a perfect crystal, relaxed in r²SCAN in VASP, 4 runs (1 to 4 atoms): 50 to 892 s each on 32 vCPUs (AMD EPYC).", "a perfect crystal, relaxed in PBEsol in VASP, 3 runs (1 to 4 atoms): 27 to 309 s each on 32 vCPUs (AMD EPYC).", "a perfect crystal, relaxed in RPBE in VASP, 3 runs (1 to 4 atoms): 27 to 471 s each on 32 vCPUs (AMD EPYC, Intel Xeon).", "a perfect crystal, relaxed in r²SCAN+rVV10 in VASP, 3 runs (1 to 4 atoms): 52 to 593 s each on 32 vCPUs (AMD EPYC).", "a reference gas, relaxed in r²SCAN in VASP, with its vibrations (1 atoms): 48 s on 16 vCPUs (AMD EPYC).", "a reference gas, relaxed in PBEsol in VASP, with its vibrations (1 atoms): 33 s on 16 vCPUs (AMD EPYC).", "a reference gas, relaxed in RPBE in VASP, with its vibrations (1 atoms): 43 s on 16 vCPUs (AMD EPYC).", "a reference gas, relaxed in r²SCAN+rVV10 in VASP, with its vibrations (1 atoms): 65 s on 16 vCPUs (AMD EPYC).", "single points in r²SCAN and r²SCAN+rVV10 in VASP, with Bader charges by critic2, and r²SCAN's levels on the fine mesh, 6 runs (108 to 109 atoms): 2,622 to 4,074 s each on 32 vCPUs (AMD EPYC, Intel Xeon).", "a PBEsol single point in VASP, on the coarse mesh, 6 runs (108 to 109 atoms): 289 to 682 s each on 16 vCPUs (AMD EPYC, Intel Xeon).", "a RPBE single point in VASP, on the coarse mesh, 6 runs (108 to 109 atoms): 523 to 825 s each on 16 vCPUs (AMD EPYC).", "a search for forms and paths with the learned potential PET-MAD-S 1.6, which only proposes structures (109 atoms): 1,836 s on 8 vCPUs (AMD EPYC).", "a search for forms and paths with the learned potential PET-OMAD-S 1.0, which only proposes structures (109 atoms): 300 s on 8 vCPUs (Intel Xeon).", "the choice of the next runs, with any further paths from the learned potential PET-MAD-S 1.6, 12 runs: 2 to 541 s each on 4 vCPUs (AMD EPYC, Intel Xeon).", "a r²SCAN single point in VASP, to screen a proposed structure, 20 runs (109 atoms): 353 to 1,638 s each on 16 vCPUs (AMD EPYC, Intel Xeon).", "a r²SCAN relaxation in VASP, with the guest's force constants, 4 runs (109 atoms): 1,317 to 1,721 s each on 32 vCPUs (AMD EPYC, Intel Xeon).", "a r²SCAN search for a saddle in VASP, with the guest's force constants and a descent to its ends, 10 runs (109 atoms): 964 to 5,249 s each on 32 vCPUs (AMD EPYC, Intel Xeon).", "a r²SCAN search for a saddle in VASP, from an elastic band, with the guest's force constants and a descent to its ends, 2 runs (109 atoms): 17,936 to 30,607 s each on 32 vCPUs (AMD EPYC).", "PBEsol single points in VASP, with and without spin, 2 runs (109 atoms): 1,179 to 1,515 s each on 16 vCPUs (AMD EPYC)."]}